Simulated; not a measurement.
{"formula": "Ba5Ga2Ge7", "space_group": "C2/m", "property": "Bader charges", "method": {"name": "r²SCAN, with Bader's analysis of the density", "program": "our DFT code", "known_error": "In our tests on over 100 crystals, our DFT code's and VASP's mean charges of an element differed by 0.01 e in the median, and by about 0.3 e at most, in perchlorates, where our DFT code's match a calculation with all the electrons."}, "notes": ["Sites are numbered by element in the order of the structure's list, and are given only where an element's atoms differ by 0.05 e or more.", "A Bader charge is not an oxidation state: in a salt it's usually smaller, and in an alloy it also counts how the atoms share the space.", "Our own script averages the atoms' charges, and gives any maximum of the density on a bond between two like atoms of a non-metal or metalloid to those atoms.", "Electrons between the atoms, as in an electride, count as an atom's unless the density has a maximum there."], "structure": {"cell": {"a": 8.645, "b": 10.333, "c": 18.609, "beta": 103.31}, "sites": [["Ba", "4g", 0, 0.2102, 0], ["Ba", "4h", 0, 0.2508, 0.5], ["Ba", "4i", 0.26, 0, 0.855], ["Ba", "8j", 0.1549, 0.2249, 0.2899], ["Ga", "4i", 0.2732, 0, 0.57], ["Ga", "4i", 0.437, 0, 0.2336], ["Ge", "4i", 0.0834, 0, 0.651], ["Ge", "4i", 0.1431, 0, 0.1447], ["Ge", "4i", 0.2074, 0, 0.4335], ["Ge", "4i", 0.3184, 0, 0.0471], ["Ge", "4i", 0.4438, 0, 0.3674], ["Ge", "8j", 0.1484, 0.3144, 0.858]], "relaxed_in": "r²SCAN", "starting_structure": "a guess, made by putting other elements into another crystal's structure, and relaxing or resizing it with learned potentials"}, "values": {"mean_charges_e": {"Ba": 1.22, "Ga": -0.16, "Ge": -0.83}, "charges_of_unlike_sites_e": {"Ge1": -1.0, "Ge2": -0.65, "Ge3": -0.84, "Ge4": -0.69, "Ge5": -0.89, "Ge6": -0.86}, "mean_basin_volumes_Å3": {"Ba": 29.2, "Ga": 22.7, "Ge": 30.4}}, "ground_state": {"method": "r²SCAN", "program": "our DFT code", "energy_above_hull_meV_per_atom": 1, "magnetic_order": "none"}, "run_times": {"this_property": ["Our DFT code, r²SCAN single point with Bader charges (28 atoms, 120 k-points): 29 s on 16 vCPUs (AMD EPYC)."]}}